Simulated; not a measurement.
{"series": "On oxides, NbCl₅ converts the oxide: a metal atom leaves with Cl ligands, and the rest of the reagent stays", "what_changes": "the surface", "about": "These values are gathered from the members' own records, and the series may have further members that aren't given here. A pair of members is compared in the methods that have both. The methods disagree on it if two put it in opposite orders, each by more than any stated margin, and it's otherwise too close to tell if one is within that margin. Signs are counted likewise. A percentage is null where the mean size is within the margin. Agreement between methods doesn't show that they're right.", "quantities": [{"quantity": "the energy of the conversion, in eV", "methods_and_checks": ["A model of a step in thermal atomic layer etching. Materials and reagents are varied systematically, so this pair needn't be a known or workable etch. Each value is the energy of its equation's right side less the left, so a large positive one is a very unfavourable step. What isn't in square brackets is a gas. Each gas is the one written molecule, though some would condense or form dimers, as those of Al and Ga do strongly. A conversion counts from the free reagent and the bare surface, so it includes the binding of all that stays. The merely adsorbed reagent may lie far lower, so a negative value doesn't show that the oxide is etched. Plane-wave PAW DFT, with no zero-point terms. Learned potentials proposed the structures, r²SCAN+rVV10 converged them, and any other method is a single point on those. RPBE has no dispersion term, so can put a state that dispersion binds, as it does a large adsorbed molecule, far too high. This sort of step hasn't been checked against measurements on surfaces. With two or more ligands on the atom, one search alone can miss a far lower form. "], "members": [{"member": "amorphous SiO₂ with 1.4 free OH per nm²", "note": "[surface] + NbCl₅ → [converted surface, 1 Cl] + SiCl₄. In the converted surface, 1 of the surface's own O has changed site. That state's energy includes this, on which the methods can differ much. By a learned potential, the surface with 1 Nb in place of its Si atom, and 1 Cl adsorbed is metastable by about 0.7 eV. The reacting Si is in a strained three-membered ring, so it's probably more reactive than most of a silica surface. The whole face can rebuild to a lower form. Its own record lists a doubt.", "r²SCAN+rVV10": -0.02, "HSE06-D3(BJ)": -0.16, "rev-vdW-DF2": 0.01, "RPBE": 0.11, "ωB97M-V": -0.19}, {"member": "bare CoO(100)", "note": "[surface] + NbCl₅ → [converted surface, 3 Cl] + CoCl₂. HSE06-D3(BJ) and rev-vdW-DF2 are less sure here.", "r²SCAN+rVV10": -2.5, "HSE06-D3(BJ)": -2.58, "rev-vdW-DF2": -2.76, "RPBE": -2.08}, {"member": "bare Cr₂O₃(01-12)", "note": "[surface] + NbCl₅ → [converted surface, 2 Cl] + CrCl₃.", "r²SCAN+rVV10": -1.19, "HSE06-D3(BJ)": -1.61, "rev-vdW-DF2": -1.1, "RPBE": -0.84, "ωB97M-V": -1.62}, {"member": "bare Cu₂O(111)", "note": "[surface] + NbCl₅ → [converted surface, 4 Cl] + CuCl. In r²SCAN+rVV10 another spin of the surface lies within 0.3 eV, which the other methods didn't calculate and may prefer. In the converted surface, 1 of the surface's own O has changed site. That state's energy includes this, on which the methods can differ much. In the surface with 1 Nb in place of its Cu atom, and 4 Cl adsorbed, the gap has all but closed in r²SCAN+rVV10, and the methods can differ much over that. By DFT, the surface with 1 Nb in place of its Cu atom, and 4 Cl adsorbed is metastable by about 0.2 eV. HSE06-D3(BJ), RPBE and rev-vdW-DF2 are less sure here. Its own record lists a doubt.", "r²SCAN+rVV10": -2.57, "HSE06-D3(BJ)": -2.66, "rev-vdW-DF2": -2.19, "RPBE": -1.45}, {"member": "bare MgO(100)", "note": "[surface] + NbCl₅ → [converted surface, 3 Cl] + MgCl₂.", "r²SCAN+rVV10": -1.42, "HSE06-D3(BJ)": -1.83, "rev-vdW-DF2": -1.2, "RPBE": -0.73, "ωB97M-V": -1.81}, {"member": "bare NiO(100)", "note": "[surface] + NbCl₅ → [converted surface, 3 Cl] + NiCl₂. HSE06-D3(BJ) is less sure here.", "r²SCAN+rVV10": -1.7, "HSE06-D3(BJ)": -2.09, "rev-vdW-DF2": -2.3, "RPBE": -1.56}, {"member": "bare amorphous Al₂O₃", "note": "[surface] + NbCl₅ → [converted surface, 2 Cl] + AlCl₃. Its own record lists a doubt.", "r²SCAN+rVV10": -1.72, "HSE06-D3(BJ)": -1.96, "rev-vdW-DF2": -1.59, "RPBE": -1.57, "ωB97M-V": -2.01}, {"member": "bare amorphous HfO₂", "note": "[surface] + NbCl₅ → [converted surface, 1 Cl] + HfCl₄. In the converted surface, 1 of the surface's own O has changed site. That state's energy includes this, on which the methods can differ much. Its own record lists a doubt.", "r²SCAN+rVV10": -1.27, "HSE06-D3(BJ)": -1.51, "rev-vdW-DF2": -1.13, "RPBE": -1.26, "ωB97M-V": -1.54}, {"member": "bare anatase TiO₂(101)", "note": "[surface] + NbCl₅ → [converted surface, 1 Cl] + TiCl₄.", "r²SCAN+rVV10": -0.91, "HSE06-D3(BJ)": -0.96, "rev-vdW-DF2": -0.81, "RPBE": -0.61, "ωB97M-V": -1.01}, {"member": "bare bixbyite In₂O₃(111)", "note": "[surface] + NbCl₅ → [converted surface, 2 Cl] + InCl₃.", "r²SCAN+rVV10": -3.88, "HSE06-D3(BJ)": -4.22, "rev-vdW-DF2": -3.57, "RPBE": -3.29, "ωB97M-V": -4.43}, {"member": "bare bixbyite Sc₂O₃(111)", "note": "[surface] + NbCl₅ → [converted surface, 2 Cl] + ScCl₃.", "r²SCAN+rVV10": -3.33, "HSE06-D3(BJ)": -3.54, "rev-vdW-DF2": -2.92, "RPBE": -2.64, "ωB97M-V": -3.75}, {"member": "bare bixbyite Y₂O₃(111)", "note": "[surface] + NbCl₅ → [converted surface, 2 Cl] + YCl₃.", "r²SCAN+rVV10": -4.8, "HSE06-D3(BJ)": -4.98, "rev-vdW-DF2": -4.3, "RPBE": -4.2, "ωB97M-V": -5.29}, {"member": "bare hexagonal La₂O₃(0001)", "note": "[surface] + NbCl₅ → [converted surface, 2 Cl] + LaCl₃.", "r²SCAN+rVV10": -3.26, "HSE06-D3(BJ)": -3.54, "rev-vdW-DF2": -2.77, "RPBE": -2.81, "ωB97M-V": -3.52}, {"member": "bare monoclinic HfO₂(-111)", "note": "[surface] + NbCl₅ → [converted surface, 1 Cl] + HfCl₄.", "r²SCAN+rVV10": -1.1, "HSE06-D3(BJ)": -1.21, "rev-vdW-DF2": -0.95, "RPBE": -0.71, "ωB97M-V": -1.35}, {"member": "bare monoclinic ZrO₂(-111)", "note": "[surface] + NbCl₅ → [converted surface, 1 Cl] + ZrCl₄.", "r²SCAN+rVV10": -1.17, "HSE06-D3(BJ)": -1.18, "rev-vdW-DF2": -0.99, "RPBE": -0.74, "ωB97M-V": -1.35}, {"member": "bare rutile SnO₂(110)", "note": "[surface] + NbCl₅ → [converted surface, 1 Cl] + SnCl₄. In the converted surface, 1 of the surface's own O has changed site. That state's energy includes this, on which the methods can differ much. Its own record lists a doubt.", "r²SCAN+rVV10": -1.95, "HSE06-D3(BJ)": -2.28, "rev-vdW-DF2": -1.92, "RPBE": -1.83, "ωB97M-V": -2.49}, {"member": "bare rutile TiO₂(110)", "note": "[surface] + NbCl₅ → [converted surface, 1 Cl] + TiCl₄. Its own record lists a doubt.", "r²SCAN+rVV10": -0.79, "HSE06-D3(BJ)": -0.88, "rev-vdW-DF2": -0.71, "RPBE": -0.36, "ωB97M-V": -0.93}, {"member": "bare wurtzite ZnO(10-10)", "note": "[surface] + NbCl₅ → [converted surface, 3 Cl] + ZnCl₂. In the converted surface, 1 of the surface's own O has changed site. That state's energy includes this, on which the methods can differ much.", "r²SCAN+rVV10": -3.92, "HSE06-D3(BJ)": -4.31, "rev-vdW-DF2": -3.65, "RPBE": -3.35, "ωB97M-V": -4.48}, {"member": "bare α-Al₂O₃(0001)", "note": "[surface] + NbCl₅ → [converted surface, 2 Cl] + AlCl₃.", "r²SCAN+rVV10": -2.1, "HSE06-D3(BJ)": -2.34, "rev-vdW-DF2": -2.02, "RPBE": -2.16, "ωB97M-V": -2.37}, {"member": "bare β-Ga₂O₃(010)", "note": "[surface] + NbCl₅ → [converted surface, 2 Cl] + GaCl₃. In the converted surface, 1 of the surface's own O has changed site. That state's energy includes this, on which the methods can differ much. The whole face can rebuild to a lower form.", "r²SCAN+rVV10": -4.35, "HSE06-D3(BJ)": -4.8, "rev-vdW-DF2": -4.09, "RPBE": -4.1, "ωB97M-V": -4.79}], "agreement": {"margin": 0.03, "all methods but RPBE": {"on_each_member's_sign": {"agree": 19, "disagree": 0, "too_close_to_tell": 1}, "on_each_pair's_order": {"agree": 179, "disagree": 6, "too_close_to_tell": 5}}, "all methods": {"on_each_member's_sign": {"agree": 19, "disagree": 1}, "on_each_pair's_order": {"agree": 171, "disagree": 13, "too_close_to_tell": 6}}, "HSE06-D3(BJ) against r²SCAN+rVV10": {"on_each_member's_sign": {"agree": 19, "disagree": 0, "too_close_to_tell": 1}, "on_each_pair's_order": {"agree": 185, "disagree": 1, "too_close_to_tell": 4}, "mean_difference": -0.235, "mean_absolute_difference_as_percent_of_the_mean_size": 10.7, "mean_absolute_difference_in_changes_between_members_as_percent_of_their_mean_size": 10.6}, "rev-vdW-DF2 against r²SCAN+rVV10": {"on_each_member's_sign": {"agree": 19, "disagree": 0, "too_close_to_tell": 1}, "on_each_pair's_order": {"agree": 182, "disagree": 4, "too_close_to_tell": 4}, "mean_difference": 0.15, "mean_absolute_difference_as_percent_of_the_mean_size": 10.7, "mean_absolute_difference_in_changes_between_members_as_percent_of_their_mean_size": 17.2}, "ωB97M-V against r²SCAN+rVV10": {"on_each_member's_sign": {"agree": 16, "disagree": 0, "too_close_to_tell": 1}, "on_each_pair's_order": {"agree": 132, "disagree": 2, "too_close_to_tell": 2}, "mean_difference": -0.338, "mean_absolute_difference_as_percent_of_the_mean_size": 15.5, "mean_absolute_difference_in_changes_between_members_as_percent_of_their_mean_size": 10.7}, "RPBE against r²SCAN+rVV10": {"on_each_member's_sign": {"agree": 19, "disagree": 0, "too_close_to_tell": 1}, "on_each_pair's_order": {"agree": 176, "disagree": 9, "too_close_to_tell": 5}, "mean_difference": 0.388, "mean_absolute_difference_as_percent_of_the_mean_size": 18.0, "mean_absolute_difference_in_changes_between_members_as_percent_of_their_mean_size": 20.5}}}]}